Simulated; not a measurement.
{"series": "added HX (0.9 per nm², or 1/4 for each (1×1) cell of the unreconstructed face), on hydroxylated monoclinic ZrO₂(001), with 7.5 bridging OH per nm²", "what_changes": "the halogen X", "about": "These values are gathered from the members' own records, and the series may have further members that aren't given here. A pair of members is compared in the methods that have both. The methods disagree on it if two put it in opposite orders, each by more than any stated margin, and it's otherwise too close to tell if one is within that margin. Signs are counted likewise. A percentage is null where the mean size is within the margin. Agreement between methods doesn't show that they're right.", "quantities": [{"quantity": "the mean energy of HX(g) → HX(surface, split or whole), in eV", "methods_and_checks": ["r²SCAN+rVV10, on the lowest structures that a search on learned potentials and DFT's relaxations found. A mean or a change counts from the starting surface. RPBE, rev-vdW-DF2 and HSE06 are single points on the r²SCAN+rVV10 structures and lattice, and of those only rev-vdW-DF2 has dispersion. The cell keeps the untreated lattice, so a modified layer can be strained. Energies have no zero-point, thermal or spin–orbit terms, and none is a barrier. These values haven't been checked against measurements."], "members": [{"member": "F", "note": "The added atoms lie on the surface, and break none of its back bonds. Still whole: 0 of the 1 HF.", "r²SCAN+rVV10": -1.56, "RPBE": -0.85, "rev-vdW-DF2": -1.34, "HSE06": -1.28}, {"member": "Cl", "note": "The added atoms lie on the surface, and break none of its back bonds. Still whole: 0 of the 1 HCl.", "r²SCAN+rVV10": -1.59, "RPBE": -0.65, "rev-vdW-DF2": -1.36, "HSE06": -1.2}], "agreement": {"margin": 0.03, "all methods": {"on_each_member's_sign": {"agree": 2, "disagree": 0}, "on_each_pair's_order": {"agree": 0, "disagree": 0, "too_close_to_tell": 1}}, "RPBE against r²SCAN+rVV10": {"on_each_member's_sign": {"agree": 2, "disagree": 0}, "on_each_pair's_order": {"agree": 0, "disagree": 0, "too_close_to_tell": 1}, "mean_difference": 0.825, "mean_absolute_difference_as_percent_of_the_mean_size": 52.4, "mean_absolute_difference_in_changes_between_members_as_percent_of_their_mean_size": 766.7}, "rev-vdW-DF2 against r²SCAN+rVV10": {"on_each_member's_sign": {"agree": 2, "disagree": 0}, "on_each_pair's_order": {"agree": 0, "disagree": 0, "too_close_to_tell": 1}, "mean_difference": 0.225, "mean_absolute_difference_as_percent_of_the_mean_size": 14.3, "mean_absolute_difference_in_changes_between_members_as_percent_of_their_mean_size": 33.3}, "HSE06 against r²SCAN+rVV10": {"on_each_member's_sign": {"agree": 2, "disagree": 0}, "on_each_pair's_order": {"agree": 0, "disagree": 0, "too_close_to_tell": 1}, "mean_difference": 0.335, "mean_absolute_difference_as_percent_of_the_mean_size": 21.3, "mean_absolute_difference_in_changes_between_members_as_percent_of_their_mean_size": 366.7}}}, {"quantity": "the rise of the vacuum level over the slab's inside, in eV", "methods_and_checks": ["r²SCAN+rVV10, on the lowest structures that a search on learned potentials and DFT's relaxations found. A mean or a change counts from the starting surface. RPBE, rev-vdW-DF2 and HSE06 are single points on the r²SCAN+rVV10 structures and lattice, and of those only rev-vdW-DF2 has dispersion. The cell keeps the untreated lattice, so a modified layer can be strained. Energies have no zero-point, thermal or spin–orbit terms, and none is a barrier. These values haven't been checked against measurements."], "members": [{"member": "F", "r²SCAN+rVV10": 0.06, "RPBE": 0.06, "rev-vdW-DF2": 0.05, "HSE06": 0.06}, {"member": "Cl", "r²SCAN+rVV10": 0.06, "RPBE": 0.09, "rev-vdW-DF2": 0.05, "HSE06": 0.04}], "agreement": {"margin": 0.03, "all methods": {"on_each_member's_sign": {"agree": 2, "disagree": 0}, "on_each_pair's_order": {"agree": 0, "disagree": 0, "too_close_to_tell": 1}}, "RPBE against r²SCAN+rVV10": {"on_each_member's_sign": {"agree": 2, "disagree": 0}, "on_each_pair's_order": {"agree": 0, "disagree": 0, "too_close_to_tell": 1}, "mean_difference": 0.015, "mean_absolute_difference_as_percent_of_the_mean_size": 25.0, "mean_absolute_difference_in_changes_between_members_as_percent_of_their_mean_size": null}, "rev-vdW-DF2 against r²SCAN+rVV10": {"on_each_member's_sign": {"agree": 2, "disagree": 0}, "on_each_pair's_order": {"agree": 0, "disagree": 0, "too_close_to_tell": 1}, "mean_difference": -0.01, "mean_absolute_difference_as_percent_of_the_mean_size": 16.7, "mean_absolute_difference_in_changes_between_members_as_percent_of_their_mean_size": null}, "HSE06 against r²SCAN+rVV10": {"on_each_member's_sign": {"agree": 2, "disagree": 0}, "on_each_pair's_order": {"agree": 0, "disagree": 0, "too_close_to_tell": 1}, "mean_difference": -0.01, "mean_absolute_difference_as_percent_of_the_mean_size": 16.7, "mean_absolute_difference_in_changes_between_members_as_percent_of_their_mean_size": null}}}, {"quantity": "the energy to take off H₂O(g), in eV", "methods_and_checks": ["r²SCAN+rVV10. Each value is one local removal from the lowest structure that a search found, with ligands from within 5 Å. What stays behind was only relaxed, so a value is an upper bound, and can jump by several eV between members with the atom that was within reach and how well its hole heals. All the methods share those structures, so their agreement doesn't make such a jump a trend in etching. None has been checked against a measurement. RPBE, rev-vdW-DF2 and HSE06 are single points on the r²SCAN+rVV10 structures and lattice, and of those only rev-vdW-DF2 has dispersion. The cell keeps the untreated lattice, so a modified layer can be strained. Energies have no zero-point, thermal or spin–orbit terms, and none is a barrier."], "members": [{"member": "F", "note": "Bonds cut: 2 Zr–O and 1 O–H. It had 1 of its 2 ligands, and took 1 from other atoms. With the rest in its lowest known form it would be 1.06 eV in r²SCAN+rVV10.", "r²SCAN+rVV10": 1.62, "RPBE": 0.78, "rev-vdW-DF2": 1.4, "HSE06": 1.35}, {"member": "Cl", "note": "Bonds cut: 2 Zr–O and 1 O–H. It had 1 of its 2 ligands, and took 1 from other atoms. With the rest in its lowest known form it would be 1.58 eV in r²SCAN+rVV10.", "r²SCAN+rVV10": 1.91, "RPBE": 0.76, "rev-vdW-DF2": 1.61, "HSE06": 1.5}], "agreement": {"margin": 0.03, "all methods": {"on_each_member's_sign": {"agree": 2, "disagree": 0}, "on_each_pair's_order": {"agree": 0, "disagree": 0, "too_close_to_tell": 1}}, "RPBE against r²SCAN+rVV10": {"on_each_member's_sign": {"agree": 2, "disagree": 0}, "on_each_pair's_order": {"agree": 0, "disagree": 0, "too_close_to_tell": 1}, "mean_difference": -0.995, "mean_absolute_difference_as_percent_of_the_mean_size": 56.4, "mean_absolute_difference_in_changes_between_members_as_percent_of_their_mean_size": 106.9}, "rev-vdW-DF2 against r²SCAN+rVV10": {"on_each_member's_sign": {"agree": 2, "disagree": 0}, "on_each_pair's_order": {"agree": 1, "disagree": 0}, "mean_difference": -0.26, "mean_absolute_difference_as_percent_of_the_mean_size": 14.7, "mean_absolute_difference_in_changes_between_members_as_percent_of_their_mean_size": 27.6}, "HSE06 against r²SCAN+rVV10": {"on_each_member's_sign": {"agree": 2, "disagree": 0}, "on_each_pair's_order": {"agree": 1, "disagree": 0}, "mean_difference": -0.34, "mean_absolute_difference_as_percent_of_the_mean_size": 19.3, "mean_absolute_difference_in_changes_between_members_as_percent_of_their_mean_size": 48.3}}}]}